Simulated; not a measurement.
{"formula": "Ra4La2RuSbO12", "space_group": "R-3m", "property": "Bader charges", "method": {"name": "r²SCAN, with Bader's analysis of the density", "program": "our DFT code", "known_error": "In our tests on over 100 crystals, our DFT code's and VASP's mean charges of an element differed by 0.01 e in the median, and by about 0.3 e at most, in perchlorates, where our DFT code's match a calculation with all the electrons."}, "notes": ["Sites are numbered by element in the order of the structure's list, and are given only where an element's atoms differ by 0.05 e or more.", "A Bader charge is not an oxidation state: in a salt it's usually smaller, and in an alloy it also counts how the atoms share the space.", "Our own script averages the atoms' charges, and gives any maximum of the density on a bond between two like atoms of a non-metal or metalloid to those atoms.", "The values leave out spin–orbit coupling.", "The remaining notes are on the crystal's structure and ground state.", "Nearly all the compounds of Ra from which the hull is built are copies of like elements' compounds, so a missing competing phase is likelier than usual.", "The magnetic orders were compared without spin–orbit coupling, which is strong on Ru, and can change which is lowest.", "r²SCAN can choose the wrong magnetic order, or give one to a crystal that really has none."], "caution": "The crystal's structure or ground state is in some doubt; see the notes after the results.", "structure": {"cell": {"a": 6.148, "c": 30.117}, "sites": [["Ra", "6c", 0, 0, 0.1237], ["Ra", "6c", 0, 0, 0.3738], ["La", "6c", 0, 0, 0.2502], ["Ru", "3a", 0, 0, 0], ["Sb", "3b", 0, 0, 0.5], ["O", "18h", 0.1511, 0.8489, 0.9624], ["O", "18h", 0.153, 0.847, 0.4616]], "relaxed_in": "r²SCAN", "starting_structure": "a guess, made by putting other elements into another crystal's structure, with its cell estimated from like compounds, by learned potentials and a fit to DFT's volumes"}, "values": {"mean_charges_e": {"Ra": 1.62, "La": 2.08, "Ru": 2.13, "Sb": 3.02, "O": -1.32}, "charges_of_unlike_sites_e": {"O1": -1.24, "O2": -1.39}, "mean_basin_volumes_Å3": {"Ra": 26.6, "La": 17.3, "Ru": 9.8, "Sb": 8.9, "O": 14.1}}, "ground_state": {"method": "r²SCAN", "program": "our DFT code", "energy_above_hull_meV_per_atom": 1, "magnetic_order": "antiferromagnetic"}, "notes_on_the_results": {"notes": ["The remaining notes are on the crystal's structure and ground state.", "The crystal's relaxation began in space group P-1 with 20 atoms in the primitive cell, and ended within 0.03 Å of the higher symmetry of space group R-3m.", "A non-collinear magnetic order, of which none was calculated, is likely to be lower.", "Without a U, the gap in r²SCAN of a compound with moments on an open d shell can be several times too narrow."]}, "run_times": {"this_property": ["Our DFT code, r²SCAN single point with Bader charges (40 atoms, 54 k-points, spin-polarised): 67 s on 16 vCPUs (Intel Xeon)."]}}